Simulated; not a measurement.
{"series": "Wet etching by H₂O₂ with H₃O⁺, as an oxidant, with 3 further water molecules: M(OH)₂ with two M′H₃ groups, one of which leaves", "what_changes": "the elements M and M′", "about": "These values are gathered from the members' own records, and the series may have further members that aren't given here. A pair of members is compared in the methods that have both. The methods disagree on it if two put it in opposite orders, each by more than any stated margin, and it's otherwise too close to tell if one is within that margin. Signs are counted likewise. A percentage is null where the mean size is within the margin. Agreement between methods doesn't show that they're right.", "quantities": [{"quantity": "the free-energy barrier at 25 °C, in kJ/mol, as the largest rise from the separate reactants, their complex or an intermediate", "methods_and_checks": ["Each cluster is a free molecule, whose name gives the bond that breaks after a dash, or as atoms 1 and 2 of its SMILES, and one step's rate isn't a film's etch rate. The functionals' values are def2-TZVPD single points by PySCF 2.15.1, in SMD water unless another continuum is named, on B3LYP-D4's structures, which a learned potential proposed, and with B3LYP-D4's vibrations. Any CCSD(T) is Psi4 1.11's DLPNO, with MP2's correction to the basis limit and ωB97M-V's solvation. The separate reactants are the cluster alone, and the etchant with its waters, each at 1 mol/L but for water, which is pure. Every method's barrier is along the path whose top is the lowest found by ωB97M-V, though it may start from a minimum beside that path, and every method's highest free energy is on that same path, which needn't be the lowest by the other methods. These calculations missed their check against measurements. ωB97M-V's barriers are 13 kJ/mol (17%) off on average for molecules in water, and order 49 of 53 clearly different pairs rightly, but its differences are about as far off as the measured ones are large. Against films' etch rates it's 27 kJ/mol (30%) off for Si, Ge and their compounds, and 44 (54%) too low for metals' oxides. It orders only 24 of 35 clear pairs of films rightly, and wrongly makes nitride faster than silica in dilute HF, and Ge slower than Si in H₂O₂.", "In our oxidations by peroxides, ωB97M-V is on average 14 kJ/mol (about 12% of the barrier) above CCSD(T) at 100 highest saddles whose O–O is over 1.7 Å, by up to 49, but on average level with it at 292 shorter ones. So a barrier with a long O–O is probably too high, and its choice between two mechanisms with unlike O–O lengths is unreliable.", "The products' complex is the lowest oxidised form that was found, which may lie further steps beyond the last saddle.", "The etchant's parts start together, and the cost of bringing them together from a dilute bath is left out."], "members": [{"member": "Si(SiH₃)(OH)₂–SiH₃", "note": "Oxidation in several steps. Its zero leaves out the coming together of H₂O₂ and H₃O⁺ from a dilute bath, whose free energy is +17 kJ/mol by ωB97M-V at 1 mol/L, from three waters round each.", "ωB97M-V": 97.4, "PBE0-D3(BJ)": 84.7, "r²SCAN-D4": 55.2, "LC-ωPBE-D3(BJ)": 115.3, "ωB97M-V in C-PCM": 97.8}, {"member": "Si(GeH₃)(OH)₂–GeH₃", "note": "Oxidation in several steps. Its zero leaves out the coming together of H₂O₂ and H₃O⁺ from a dilute bath, whose free energy is +17 kJ/mol by ωB97M-V at 1 mol/L, from three waters round each.", "ωB97M-V": 86.8, "PBE0-D3(BJ)": 70.2, "r²SCAN-D4": 52.9, "LC-ωPBE-D3(BJ)": 103.1, "ωB97M-V in C-PCM": 77.3}, {"member": "Ge(SiH₃)(OH)₂–SiH₃", "note": "Oxidation in several steps. Its zero leaves out the coming together of H₂O₂ and H₃O⁺ from a dilute bath, whose free energy is +17 kJ/mol by ωB97M-V at 1 mol/L, from three waters round each.", "ωB97M-V": 89.8, "PBE0-D3(BJ)": 90.2, "r²SCAN-D4": 84.7, "LC-ωPBE-D3(BJ)": 110.5, "ωB97M-V in C-PCM": 85.8}], "agreement": {"margin": 4.0, "all methods": {"on_each_member's_sign": {"agree": 3, "disagree": 0}, "on_each_pair's_order": {"agree": 0, "disagree": 1, "too_close_to_tell": 2}}, "PBE0-D3(BJ) against ωB97M-V": {"on_each_member's_sign": {"agree": 3, "disagree": 0}, "on_each_pair's_order": {"agree": 1, "disagree": 1, "too_close_to_tell": 1}, "mean_difference": -9.63, "mean_absolute_difference_as_percent_of_the_mean_size": 10.8, "mean_absolute_difference_in_changes_between_members_as_percent_of_their_mean_size": 160.4}, "r²SCAN-D4 against ωB97M-V": {"on_each_member's_sign": {"agree": 3, "disagree": 0}, "on_each_pair's_order": {"agree": 0, "disagree": 1, "too_close_to_tell": 2}, "mean_difference": -27.1, "mean_absolute_difference_as_percent_of_the_mean_size": 29.6, "mean_absolute_difference_in_changes_between_members_as_percent_of_their_mean_size": 350.0}, "LC-ωPBE-D3(BJ) against ωB97M-V": {"on_each_member's_sign": {"agree": 3, "disagree": 0}, "on_each_pair's_order": {"agree": 2, "disagree": 0, "too_close_to_tell": 1}, "mean_difference": 18.3, "mean_absolute_difference_as_percent_of_the_mean_size": 20.0, "mean_absolute_difference_in_changes_between_members_as_percent_of_their_mean_size": 41.5}, "ωB97M-V in C-PCM against ωB97M-V": {"on_each_member's_sign": {"agree": 3, "disagree": 0}, "on_each_pair's_order": {"agree": 2, "disagree": 0, "too_close_to_tell": 1}, "mean_difference": -4.37, "mean_absolute_difference_as_percent_of_the_mean_size": 5.1, "mean_absolute_difference_in_changes_between_members_as_percent_of_their_mean_size": 93.4}}}, {"quantity": "the path's highest free energy above the separate reactants at 25 °C, in kJ/mol", "methods_and_checks": ["Each cluster is a free molecule, whose name gives the bond that breaks after a dash, or as atoms 1 and 2 of its SMILES, and one step's rate isn't a film's etch rate. The functionals' values are def2-TZVPD single points by PySCF 2.15.1, in SMD water unless another continuum is named, on B3LYP-D4's structures, which a learned potential proposed, and with B3LYP-D4's vibrations. Any CCSD(T) is Psi4 1.11's DLPNO, with MP2's correction to the basis limit and ωB97M-V's solvation. The separate reactants are the cluster alone, and the etchant with its waters, each at 1 mol/L but for water, which is pure. Every method's barrier is along the path whose top is the lowest found by ωB97M-V, though it may start from a minimum beside that path, and every method's highest free energy is on that same path, which needn't be the lowest by the other methods. These calculations missed their check against measurements. ωB97M-V's barriers are 13 kJ/mol (17%) off on average for molecules in water, and order 49 of 53 clearly different pairs rightly, but its differences are about as far off as the measured ones are large. Against films' etch rates it's 27 kJ/mol (30%) off for Si, Ge and their compounds, and 44 (54%) too low for metals' oxides. It orders only 24 of 35 clear pairs of films rightly, and wrongly makes nitride faster than silica in dilute HF, and Ge slower than Si in H₂O₂.", "In our oxidations by peroxides, ωB97M-V is on average 14 kJ/mol (about 12% of the barrier) above CCSD(T) at 100 highest saddles whose O–O is over 1.7 Å, by up to 49, but on average level with it at 292 shorter ones. So a barrier with a long O–O is probably too high, and its choice between two mechanisms with unlike O–O lengths is unreliable.", "The products' complex is the lowest oxidised form that was found, which may lie further steps beyond the last saddle.", "The etchant's parts start together, and the cost of bringing them together from a dilute bath is left out."], "members": [{"member": "Si(SiH₃)(OH)₂–SiH₃", "ωB97M-V": 97.4, "PBE0-D3(BJ)": 84.7, "r²SCAN-D4": 55.2, "LC-ωPBE-D3(BJ)": 115.3, "ωB97M-V in C-PCM": 97.8}, {"member": "Si(GeH₃)(OH)₂–GeH₃", "ωB97M-V": 86.8, "PBE0-D3(BJ)": 70.2, "r²SCAN-D4": 52.9, "LC-ωPBE-D3(BJ)": 103.1, "ωB97M-V in C-PCM": 77.3}, {"member": "Ge(SiH₃)(OH)₂–SiH₃", "ωB97M-V": 89.8, "PBE0-D3(BJ)": 90.2, "r²SCAN-D4": 84.7, "LC-ωPBE-D3(BJ)": 110.5, "ωB97M-V in C-PCM": 85.8}], "agreement": {"margin": 4.0, "all methods": {"on_each_member's_sign": {"agree": 3, "disagree": 0}, "on_each_pair's_order": {"agree": 0, "disagree": 1, "too_close_to_tell": 2}}, "PBE0-D3(BJ) against ωB97M-V": {"on_each_member's_sign": {"agree": 3, "disagree": 0}, "on_each_pair's_order": {"agree": 1, "disagree": 1, "too_close_to_tell": 1}, "mean_difference": -9.63, "mean_absolute_difference_as_percent_of_the_mean_size": 10.8, "mean_absolute_difference_in_changes_between_members_as_percent_of_their_mean_size": 160.4}, "r²SCAN-D4 against ωB97M-V": {"on_each_member's_sign": {"agree": 3, "disagree": 0}, "on_each_pair's_order": {"agree": 0, "disagree": 1, "too_close_to_tell": 2}, "mean_difference": -27.1, "mean_absolute_difference_as_percent_of_the_mean_size": 29.6, "mean_absolute_difference_in_changes_between_members_as_percent_of_their_mean_size": 350.0}, "LC-ωPBE-D3(BJ) against ωB97M-V": {"on_each_member's_sign": {"agree": 3, "disagree": 0}, "on_each_pair's_order": {"agree": 2, "disagree": 0, "too_close_to_tell": 1}, "mean_difference": 18.3, "mean_absolute_difference_as_percent_of_the_mean_size": 20.0, "mean_absolute_difference_in_changes_between_members_as_percent_of_their_mean_size": 41.5}, "ωB97M-V in C-PCM against ωB97M-V": {"on_each_member's_sign": {"agree": 3, "disagree": 0}, "on_each_pair's_order": {"agree": 2, "disagree": 0, "too_close_to_tell": 1}, "mean_difference": -4.37, "mean_absolute_difference_as_percent_of_the_mean_size": 5.1, "mean_absolute_difference_in_changes_between_members_as_percent_of_their_mean_size": 93.4}}}]}